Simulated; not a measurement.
{"formula": "Cs2RaBr4", "space_group": "I-42d", "property": "Bader charges", "method": {"name": "r²SCAN+rVV10, with Bader's analysis of the density", "program": "our DFT code", "known_error": "In our tests on over 100 crystals, our DFT code's and VASP's mean charges of an element differed by 0.01 e in the median, and by about 0.3 e at most, in perchlorates, where our DFT code's match a calculation with all the electrons."}, "notes": ["A Bader charge is not an oxidation state: in a salt it's usually smaller, and in an alloy it also counts how the atoms share the space.", "Our own script averages the atoms' charges, and gives any maximum of the density on a bond between two like atoms of a non-metal or metalloid to those atoms.", "The values leave out spin–orbit coupling.", "The remaining notes are on the crystal's structure and ground state.", "Nearly all the compounds of Ra from which the hull is built are copies of like elements' compounds, so a missing competing phase is likelier than usual.", "The gap of a halide in r²SCAN+rVV10 is typically 25 to 35% too narrow, by our tests."], "values": {"mean_charges_e": {"Cs": 0.82, "Ra": 1.61, "Br": -0.81}, "mean_basin_volumes_Å3": {"Cs": 37.2, "Ra": 33.1, "Br": 41.7}}, "structure": {"cell": {"a": 10.261, "c": 10.461}, "sites": [["Cs", "8d", 0.3873, 0.25, 0.125], ["Ra", "4a", 0, 0, 0], ["Br", "16e", 0.0724, 0.1802, 0.286]], "relaxed_in": "r²SCAN+rVV10", "starting_structure": "a guess, made by putting other elements into another crystal's structure, with its cell estimated from like compounds, by learned potentials and a fit to DFT's volumes"}, "ground_state": {"method": "r²SCAN+rVV10", "program": "our DFT code", "energy_above_hull_meV_per_atom": 16, "magnetic_order": "none"}, "run_times": {"this_property": ["Our DFT code, r²SCAN+rVV10 single point with Bader charges (14 atoms, 72 k-points): 68 s on 4 vCPUs (Intel Xeon)."]}}